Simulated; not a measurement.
{"formula": "FrAuCl3", "space_group": "I4/mmm", "property": "Bader charges", "method": {"name": "r²SCAN+rVV10, with Bader's analysis of the density", "program": "our DFT code", "known_error": "In our tests on over 100 crystals, our DFT code's and VASP's mean charges of an element differed by 0.01 e in the median, and by about 0.3 e at most, in perchlorates, where our DFT code's match a calculation with all the electrons."}, "notes": ["Sites are numbered by element in the order of the structure's list, and are given only where an element's atoms differ by 0.05 e or more.", "A Bader charge is not an oxidation state: in a salt it's usually smaller, and in an alloy it also counts how the atoms share the space.", "Our own script averages the atoms' charges, and gives any maximum of the density on a bond between two like atoms of a non-metal or metalloid to those atoms.", "The values leave out spin–orbit coupling.", "The remaining notes are on the crystal's structure and ground state.", "Rough estimates, from structures that learned potentials relaxed, put some other structures of this formula higher, and DFT didn't calculate them.", "Nearly all the compounds of Fr from which the hull is built are copies of like elements' compounds, so a missing competing phase is likelier than usual."], "caution": "The crystal's structure or ground state is in some doubt; see the notes after the results.", "structure": {"cell": {"a": 7.396, "c": 10.868}, "sites": [["Fr", "4d", 0, 0.5, 0.25], ["Au", "2a", 0, 0, 0], ["Au", "2b", 0, 0, 0.5], ["Cl", "4e", 0, 0, 0.2125], ["Cl", "8h", 0.276, 0.276, 0]], "relaxed_in": "r²SCAN+rVV10", "starting_structure": "a guess, made by putting other elements into another crystal's structure, with its cell estimated from like compounds, by learned potentials and a fit to DFT's volumes"}, "values": {"mean_charges_e": {"Fr": 0.89, "Au": 0.62, "Cl": -0.51}, "charges_of_unlike_sites_e": {"Au1": 0.49, "Au2": 0.75, "Cl1": -0.56, "Cl2": -0.48}, "mean_basin_volumes_Å3": {"Fr": 41.6, "Au": 20.4, "Cl": 28.9}}, "ground_state": {"method": "r²SCAN+rVV10", "program": "our DFT code", "energy_above_hull_meV_per_atom": 0, "magnetic_order": "none"}, "notes_on_the_results": {"notes": ["The remaining notes are on the crystal's structure and ground state.", "In our tests on compounds of Rh, Ir, Pd, Pt or Au with oxygen or a halogen, so narrow a gap in r²SCAN+rVV10 was typically 45 to 65% narrower than HSE06's, which may itself be too wide."]}, "run_times": {"this_property": ["Our DFT code, r²SCAN+rVV10 single point with Bader charges (10 atoms, 5×5×5 k-mesh): 23 s on 4 vCPUs (Intel Xeon)."]}}